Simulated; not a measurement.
{"property": "cleavage with guests", "host": "GaN", "host_structure": "wurtzite", "plane": "(1 0 -1 0)", "guest": "H between sites", "coverage": "12.09 per nm², which is 2 in 1 of the plane's own cells", "series": ["The cleavage of wurtzite GaN on (1 0 -1 0), with guests between sites, 2 in 1 cell", "The cleavage of wurtzite GaN on (1 0 -1 0), with H between sites"], "definition": "The guests lie in an ordered sheet at the cut. The work of separation is the energy to part the crystal at a cut, per unit area, and so is the sum of the two new faces' energies. The rigid one moves the two sides apart with no atom relaxed, and the traction is its slope with the opening. The relaxed work's change for each guest is the guest's energy on the new face less that in the crystal, which is the segregation energy in Rice and Wang's theory of embrittlement. A negative one weakens the crystal. The number of guests is fixed, as in a fast fracture, and every cell is neutral. The relaxed work takes them from their lowest form in the crystal to their lowest on a face, and the rigid one parts the crystal as it has relaxed around them. The rigid values are those of one cut. The cut one layer further along, or one that leaves the guests on the other half, can be weaker. Other defects of the same atoms in the crystal, such as a guest on a host atom's site, with that atom pushed out, weren't searched, and may be lower. The z axis is the plane's normal, so a slab's upper face is (1 0 -1 0).", "method": "r²SCAN in VASP 6.6.1 (a patched build), on 16 sites that are 11.0 Å thick, in a cell of 3.19 × 5.19 Å, with about 12.5 Å of vacuum once they're apart. The learned potential PET-MAD ranked the plane's cuts, of which r²SCAN's lowest was taken, and searched the clean faces for a reconstruction in this cell. It then relaxed the guest from a grid over the faces and from just under them, with the second on either face or in a molecule, and from the crystal's empty spheres and bonds near the cut, in 668 relaxations. r²SCAN relaxed the lowest forms, and every value and structure here is DFT's. In the crystal the plane's lattice was held, and the cell's lean and height relaxed on the coarser mesh, so the traction at no opening isn't quite zero. The search held that lean, so it may have missed a lower form that needs a slide. The guest was given no moment of its own in its relaxations. Proposed forms in which a layer peels off were left out, since in a metastable crystal they begin another phase. So were clean faces on which the search's heat or hard shakes had put an atom on another element's site, or sunk one metal below another, which takes diffusion. The slab's middle, with 4 of its atoms, was held as in the crystal. The rest was relaxed on 24 k-points, and the energy is on 64 k-points, with Gaussian smearing of 0.1 eV and, where its faces differ, a dipole correction. A relaxation had that only if the slab has a gap and its two vacuum levels differ by over 1 eV. The closed cell has the same points in the plane, and its cut was opened by lengthening its third vector, with fewer points along that as it opens. All values are from plane waves to 600 eV and the PAW datasets Ga_h, N_GW_new and H_GW. Stresses were corrected for the basis's Pulay stress. Moments, parallel on each face, were tried on the atoms that lose bonds, in the rigid cut and in any low slab with a gap under 0.6 eV. A magnetic state is given if it's over 4 meV lower, so where moments are just setting in, a traction can be too high by a few per cent of the peak. PBEsol and r²SCAN+rVV10 repeated the key energies, and the traction at r²SCAN's peak, as single points on its structures, strained to their own lattices, but for r²SCAN+rVV10, which is on r²SCAN's. HSE06 repeated the relaxed work on the unstrained structures and 15 k-points, with r²SCAN's change to the finer mesh added. The other functionals had the starting moments of r²SCAN's magnetic states, and tried no others. Bader's charges are from critic2. Neighbours are listed out to 2.38 Å, or to 1.22 times the nearest one's distance if that is more, and gaps are those on the k-mesh. There is no spin–orbit coupling, zero-point motion or temperature.", "known_errors": "Values of this sort haven't been checked against measurements. In a few tests, a finer k-mesh, a thicker slab or single points in a second code, our DFT code, moved a guest's change in the relaxed work by about 0.01 eV, or under 1% of its cell's work. A harder search of 9 random cases moved none by over 0.01 eV. Those forms are included, but a face, or a guest on a site, may have a lower one too. The changes in the rigid work and the traction depend far more on the guest's form, and on how it lies to the cut: with N in AlN, two equally low forms give the first as 0.0 and −1.0 eV. ", "change_in_the_relaxed_work_eV_per_guest": {"r2SCAN": -1.18, "PBEsol": -1.08, "r2SCAN+rVV10": -1.23, "HSE06": -1.15}, "agreement_on_that_change": "The methods agree on the sign. They span 0.15 eV, or 13% of their mean size.", "change_in_the_relaxed_work_percent": {"r2SCAN": -61.5, "PBEsol": -58.8, "r2SCAN+rVV10": -58.0, "HSE06": -62.0}, "change_in_the_rigid_work_eV_per_guest": {"r2SCAN": -1.3, "PBEsol": -1.13, "r2SCAN+rVV10": -1.36}, "change_in_the_peak_traction_percent": {"r2SCAN": -60.7, "PBEsol": -61.4, "r2SCAN+rVV10": -59.9}, "agreement_on_the_traction's_change": "The methods agree on the sign. They span 1.5 percentage points, or 2% of their mean size.", "relaxed_work_of_separation_J_per_m2": {"with_guests": {"r2SCAN": 1.427, "PBEsol": 1.463, "r2SCAN+rVV10": 1.733, "HSE06": 1.362}, "clean": {"r2SCAN": 3.71, "PBEsol": 3.55, "r2SCAN+rVV10": 4.12, "HSE06": 3.59}}, "peak_traction_GPa": {"with_guests": {"r2SCAN": 14.7, "PBEsol": 13.9, "r2SCAN+rVV10": 15.4}, "clean": {"r2SCAN": 37.3, "PBEsol": 36.1, "r2SCAN+rVV10": 38.5}}, "cut": {"bonds_broken_in_the_cell": "2 Ga–N of 1.95 Å", "outermost_atoms": "1 Ga + 1 N on both faces", "gap_between_its_atomic_planes_ang": 1.84}, "perfect_crystal_r2SCAN": {"space_group": "P6_3mc (186)", "conventional_cell_to_which_the_indices_refer": {"a_ang": 3.187, "c_ang": 5.192, "gamma": 120.0}, "gap_eV": 2.31, "atoms": [{"element": "Ga", "neighbours_ang": "4 N at 1.950", "bader_charge_e": 1.63}, {"element": "N", "neighbours_ang": "4 Ga at 1.950", "bader_charge_e": -1.63}]}, "guest_in_the_crystal_r2SCAN": {"guests": [{"distance_from_the_cut's_middle_ang": 0.76, "neighbours_ang": "1 N at 1.015, 1 H at 1.517, 2 Ga at 2.376", "bader_charge_e": 0.34}, {"distance_from_the_cut's_middle_ang": 0.76, "neighbours_ang": "1 N at 1.015, 1 H at 1.517, 2 Ga at 2.376", "bader_charge_e": 0.36}], "expansion_along_the_normal_ang": 1.13, "slide_of_the_two_halves_past_each_other_ang": 2.6, "gap_eV": 2.42, "starts_on_the_coarser_mesh": [{"start": "one of the search's", "energy_eV": 0.65, "guests": [{"distance_from_the_cut's_middle_ang": 0.51, "neighbours_ang": "1 N at 1.051, 1 N at 1.962"}, {"distance_from_the_cut's_middle_ang": 0.01, "neighbours_ang": "1 Ga at 1.630, 1 Ga at 1.789"}]}, {"start": "one of the search's", "energy_eV": 1.47, "guests": [{"distance_from_the_cut's_middle_ang": 0.54, "neighbours_ang": "1 N at 1.016, 1 H at 1.476, 1 H at 2.309, 2 Ga at 2.317, 1 Ga at 2.350"}, {"distance_from_the_cut's_middle_ang": 0.01, "neighbours_ang": "1 H at 1.476, 1 Ga at 1.542, 1 N at 2.231, 1 Ga at 2.302, 1 H at 2.309"}]}, {"start": "one of the search's", "ended": "as the one given"}, {"start": "one of the search's", "energy_eV": 2.03, "guests": [{"distance_from_the_cut's_middle_ang": 0.07, "neighbours_ang": "1 H at 0.730, 1 N at 1.993, 1 N at 2.034, 1 N at 2.160, 1 Ga at 2.166, 1 Ga at 2.205, 1 Ga at 2.352, 2 Ga at 2.364"}, {"distance_from_the_cut's_middle_ang": 0.09, "neighbours_ang": "1 H at 0.730, 1 Ga at 1.938, 1 Ga at 1.962, 1 Ga at 1.988, 1 N at 2.124, 1 N at 2.160, 1 N at 2.293"}]}, {"start": "a shake of the best", "energy_eV": 0.0}], "structure": {"cell_ang": [[3.187, 0.0, 0.0], [0.0, 5.192, 0.0], [0.0, -2.596, 12.17]], "atoms_ang": ["Ga 0.032 -1.327 1.341", "N 0.032 -3.298 1.713", "Ga 1.626 -4.004 2.565", "N 1.626 -5.933 2.388", "Ga 1.626 -1.374 4.242", "N 1.626 -3.328 4.363", "Ga 3.220 -3.973 5.275", "N 3.220 -5.927 5.176", "Ga 3.220 -1.377 7.013", "N 3.220 -3.331 7.111", "Ga 4.813 -3.970 8.046", "N 4.813 -5.923 7.925", "Ga 4.813 -1.409 9.723", "N 4.813 -3.337 9.900", "Ga 6.407 -3.923 10.947", "N 6.407 -5.894 10.575", "H 0.032 -1.179 11.470", "H 0.032 1.417 0.817"]}}, "guest_on_a_face_r2SCAN": {"guests": [{"face": "upper", "height_over_the_host's_outermost_atom_ang": 0.82, "neighbours_ang": "1 N at 1.020", "bader_charge_e": 0.41}, {"face": "upper", "height_over_the_host's_outermost_atom_ang": 1.49, "neighbours_ang": "1 Ga at 1.558", "bader_charge_e": -0.39}], "slab_gap_eV": 2.2, "ionisation_energy_of_the_highest_filled_level_which_may_be_a_surface_state_eV": {"upper_face": 5.72, "lower_face": 5.87}, "starts_on_the_coarser_mesh": [{"start": "one of the search's", "ended": "as the one given"}, {"start": "one of the search's", "energy_eV": 0.0}, {"start": "a shake of the best", "energy_eV": 0.0}], "structure": {"cell_ang": [[3.187, 0.0, 0.0], [0.0, 5.192, 0.0], [0.0, 0.0, 21.7]], "atoms_ang": ["Ga 0.000 -0.170 6.520", "N 0.000 -1.967 6.279", "Ga 1.594 -2.587 7.077", "N 1.594 -4.540 7.155", "Ga 1.594 -0.036 9.055", "N 1.594 -1.976 9.017", "Ga 3.188 -2.597 9.930", "N 3.188 -4.552 9.930", "Ga 3.188 -0.001 11.771", "N 3.188 -1.956 11.771", "Ga 4.782 -2.587 12.701", "N 4.782 -4.547 12.690", "Ga 4.782 -0.015 14.513", "N 4.782 -1.953 14.536", "Ga 6.375 -2.536 15.525", "N 6.375 -4.513 15.392", "H 0.000 5.508 16.345", "H 3.188 3.118 17.014"]}}, "clean_slab_r2SCAN": {"slab_gap_eV": 1.92, "ionisation_energy_of_the_highest_filled_level_which_may_be_a_surface_state_eV": 5.8, "largest_move_from_the_crystal's_sites_ang": 0.32}, "rigid_opening_with_guests_r2SCAN": {"columns": ["opening_ang", "energy_J_per_m2", "traction_GPa", "gap_eV", "largest_moment_muB"], "rows": ["0 | 0.0 | 0.46 | 2.42 | –", "0.25 | 0.157 | 10.9 | 2.18 | –", "0.45 | 0.406 | 14.1 | 1.78 | –", "0.65 | 0.694 | 14.7 | 1.33 | –", "0.8 | 0.913 | 14.5 | 1.02 | –", "0.9 | 1.056 | 14.7 | 0.65 | –", "1.4 | 1.686 | 9.72 | 0.07 | 0.12", "2.2 | 2.106 | 2.57 | 0.21 | 0.23", "apart | 2.256 | – | 0.39 | 0.25"]}, "rigid_opening_clean_r2SCAN": {"columns": ["opening_ang", "energy_J_per_m2", "traction_GPa", "gap_eV"], "rows": ["0 | 0.0 | 0.08 | 2.31", "0.25 | 0.488 | 32.5 | 2.12", "0.45 | 1.2 | 37.3 | 1.92", "0.65 | 1.931 | 35.0 | 1.71", "0.9 | 2.727 | 28.5 | 1.45", "1.4 | 3.789 | 14.9 | 1.02", "2.2 | 4.478 | 4.56 | 0.71", "apart | 4.777 | – | 0.74"]}, "run_times": ["r²SCAN relaxation of the crystal, in VASP (4 atoms): 266 s on 16 vCPUs (AMD EPYC).", "a search of cuts and their faces on the learned potential PET-MAD (16 atoms): 116 s on 16 vCPUs (AMD EPYC).", "r²SCAN relaxation of a slab, in VASP, 4 runs (16 to 18 atoms): 219 to 957 s each on 16 vCPUs (AMD EPYC).", "r²SCAN relaxation of a slab, from a shake, in VASP, 2 runs (16 to 18 atoms): 656 to 682 s each on 16 vCPUs (AMD EPYC, Intel Xeon).", "a search of faces in a wider cell on the learned potential PET-MAD (16 atoms): 144 s on 16 vCPUs (Intel Xeon).", "a search of a guest's sites on the learned potential PET-MAD (16 atoms): 238 s on 16 vCPUs (Intel Xeon).", "r²SCAN single point of the closed cell, in VASP, 5 runs (16 to 18 atoms): 55 to 652 s each on 16 vCPUs (AMD EPYC, Intel Xeon).", "r²SCAN single point of a slab, in VASP, 6 runs (16 to 18 atoms): 93 to 1,190 s each on 16 vCPUs (AMD EPYC, Intel Xeon).", "r²SCAN single point of a partly opened cut, in VASP, 13 runs (16 to 18 atoms): 221 to 1,624 s each on 16 vCPUs (AMD EPYC, Intel Xeon).", "PBEsol relaxation of the crystal, in VASP (4 atoms): 34 s on 16 vCPUs (AMD EPYC).", "PBEsol single point of the closed cell, in VASP, 2 runs (16 to 18 atoms): 71 to 89 s each on 16 vCPUs (AMD EPYC, Intel Xeon).", "PBEsol single point of a slab, in VASP, 4 runs (16 to 18 atoms): 119 to 253 s each on 16 vCPUs (AMD EPYC).", "PBEsol single point of a partly opened cut, in VASP, 2 runs (16 to 18 atoms): 51 to 133 s each on 16 vCPUs (AMD EPYC, Intel Xeon).", "r²SCAN+rVV10 single point of the closed cell, in VASP, 2 runs (16 to 18 atoms): 189 to 472 s each on 16 vCPUs (Intel Xeon).", "r²SCAN+rVV10 single point of a slab, in VASP, 4 runs (16 to 18 atoms): 347 to 801 s each on 16 vCPUs (AMD EPYC, Intel Xeon).", "r²SCAN+rVV10 single point of a partly opened cut, in VASP, 2 runs (16 to 18 atoms): 341 to 776 s each on 16 vCPUs (AMD EPYC, Intel Xeon).", "HSE06 single point of the closed cell, in VASP, 2 runs (16 to 18 atoms): 412 to 1,102 s each on 32 vCPUs (AMD EPYC).", "HSE06 single point of a slab, in VASP, 2 runs (16 to 18 atoms): 532 to 916 s each on 32 vCPUs (AMD EPYC, Intel Xeon).", "a search of a guest's sites in the crystal on the learned potential PET-MAD (16 atoms): 176 s on 16 vCPUs (Intel Xeon).", "r²SCAN relaxation of the crystal with its guest, in VASP, 4 runs (18 atoms): 1,549 to 3,764 s each on 16 vCPUs (AMD EPYC, Intel Xeon).", "r²SCAN relaxation of the crystal with its guest, from a shake, in VASP (18 atoms): 1,427 s on 16 vCPUs (AMD EPYC)."]}